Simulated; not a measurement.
{"series": "Paramagnetic Te on a site of O, at the charge +1, with S = 1/2", "what_changes": "the host or the site, and with them perhaps the atom that holds the spin", "about": "These values are gathered from the members' own records, and the series may have further members that aren't given here. A pair of members is compared in the methods that have both. The methods disagree on it if two put it in opposite orders, each by more than any stated margin, and it's otherwise too close to tell if one is within that margin. Signs are counted likewise. A percentage is null where the mean size is within the margin. Agreement between methods doesn't show that they're right.", "quantities": [{"quantity": "the isotropic hyperfine coupling of ¹²⁵Te, in MHz", "methods_and_checks": ["These are calculated by DFT in VASP, in HSE06, a dielectric-dependent PBE0, r²SCAN and PBEsol, all at HSE06's static structure, with no spin–orbit coupling. Even in the hybrids, a small isotropic part can be off by tens of per cent or more for that reason, as each record's tests on radicals show. Each cell has one k-point. For the same spin density a coupling goes as 1/S. Against measured couplings, HSE06's median error in size was 7% for nuclei other than transition-metal guests' own, which passed our check, and 39% for those, which missed it: d³ and d⁵ ions were too small, and the d⁷ and d⁸ ions of Co, Ni and Cu too large."], "members": [{"member": "Te_O(+1) in bixbyite In₂O₃", "note": "never the lowest charge", "HSE06": -1703.0, "DD-PBE0": -1681.0, "r²SCAN": -1439.0, "PBEsol": -1347.0}, {"member": "Te_O(+1) in monoclinic HfO₂", "note": "on site 2 of O's 2 kinds (3 Hf at a mean 2.08 Å in the crystal); never the lowest charge", "HSE06": -80.5, "DD-PBE0": -62.4, "r²SCAN": 19.8}, {"member": "Te_O(+1) in monoclinic ZrO₂", "note": "on site 2 of O's 2 kinds (3 Zr at a mean 2.09 Å in the crystal); a small coupling of Zr is rough; never the lowest charge", "HSE06": -184.0, "DD-PBE0": -159.0, "r²SCAN": -59.5}, {"member": "Te_O(+1) in wurtzite ZnO", "HSE06": 379.0, "DD-PBE0": 382.0, "r²SCAN": 425.0}, {"member": "Te_O(+1) in α-quartz SiO₂", "HSE06": 433.0, "DD-PBE0": 342.0, "r²SCAN": 697.0}, {"member": "Te_O(+1) in β-Ga₂O₃", "note": "on site 1 of O's 3 kinds (3 Ga at a mean 1.91 Å in the crystal); never the lowest charge", "HSE06": -541.0, "DD-PBE0": -548.0, "r²SCAN": -319.0, "PBEsol": -488.0}]}, {"quantity": "the net spin in the space that is nearer to the guest than to any other atom, in electrons", "methods_and_checks": ["These are calculated by DFT in VASP, in HSE06, a dielectric-dependent PBE0, r²SCAN and PBEsol, all at HSE06's static structure, with no spin–orbit coupling. Even in the hybrids, a small isotropic part can be off by tens of per cent or more for that reason, as each record's tests on radicals show. Each cell has one k-point. For the same spin density a coupling goes as 1/S. Against measured couplings, HSE06's median error in size was 7% for nuclei other than transition-metal guests' own, which passed our check, and 39% for those, which missed it: d³ and d⁵ ions were too small, and the d⁷ and d⁸ ions of Co, Ni and Cu too large."], "members": [{"member": "Te_O(+1) in bixbyite In₂O₃", "note": "never the lowest charge", "HSE06": 0.356, "DD-PBE0": 0.353, "r²SCAN": 0.339, "PBEsol": 0.277}, {"member": "Te_O(+1) in monoclinic HfO₂", "note": "on site 2 of O's 2 kinds (3 Hf at a mean 2.08 Å in the crystal); never the lowest charge", "HSE06": 0.469, "DD-PBE0": 0.464, "r²SCAN": 0.45, "PBEsol": 0.417}, {"member": "Te_O(+1) in monoclinic ZrO₂", "note": "on site 2 of O's 2 kinds (3 Zr at a mean 2.09 Å in the crystal); a small coupling of Zr is rough; never the lowest charge", "HSE06": 0.452, "DD-PBE0": 0.445, "r²SCAN": 0.434, "PBEsol": 0.403}, {"member": "Te_O(+1) in wurtzite ZnO", "HSE06": 0.524, "DD-PBE0": 0.518, "r²SCAN": 0.46, "PBEsol": 0.401}, {"member": "Te_O(+1) in α-quartz SiO₂", "HSE06": 0.771, "DD-PBE0": 0.792, "r²SCAN": 0.75, "PBEsol": 0.708}, {"member": "Te_O(+1) in β-Ga₂O₃", "note": "on site 1 of O's 3 kinds (3 Ga at a mean 1.91 Å in the crystal); never the lowest charge", "HSE06": 0.559, "DD-PBE0": 0.562, "r²SCAN": 0.534, "PBEsol": 0.481}], "agreement": {"margin": 0.02, "all methods": {"on_each_member's_sign": {"agree": 6, "disagree": 0}, "on_each_pair's_order": {"agree": 12, "disagree": 0, "too_close_to_tell": 3}}, "DD-PBE0 against HSE06": {"on_each_member's_sign": {"agree": 6, "disagree": 0}, "on_each_pair's_order": {"agree": 14, "disagree": 0, "too_close_to_tell": 1}, "mean_difference": 0.0005, "mean_absolute_difference_as_percent_of_the_mean_size": 1.4, "mean_absolute_difference_in_changes_between_members_as_percent_of_their_mean_size": 6.9}, "r²SCAN against HSE06": {"on_each_member's_sign": {"agree": 6, "disagree": 0}, "on_each_pair's_order": {"agree": 13, "disagree": 0, "too_close_to_tell": 2}, "mean_difference": -0.0273, "mean_absolute_difference_as_percent_of_the_mean_size": 5.2, "mean_absolute_difference_in_changes_between_members_as_percent_of_their_mean_size": 10.5}, "PBEsol against HSE06": {"on_each_member's_sign": {"agree": 6, "disagree": 0}, "on_each_pair's_order": {"agree": 12, "disagree": 0, "too_close_to_tell": 3}, "mean_difference": -0.074, "mean_absolute_difference_as_percent_of_the_mean_size": 14.2, "mean_absolute_difference_in_changes_between_members_as_percent_of_their_mean_size": 19.0}}}]}